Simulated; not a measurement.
{"material": "P6₃cm YInO₃(10-10) on F-43m ScPtSb(100)", "family": "junctions of semiconductors and insulators", "design": {"substrate": "ScPtSb", "film": "YInO3", "fit": 1}, "method": "One abrupt interface between two stoichiometric slabs in vacuum, at 0 K, with the film strained to the substrate. Indices are on the axes of each space group's standard setting. Each crystal was relaxed beforehand in r²SCAN+rVV10 in VASP. The learned potential PET-MAD ranked its faces and endings, and with D3 chose the arrangement, and but for magnetic metals and some other magnets set the film's thinning and inner displacements and each slab's far face, which DFT holds as they are. r²SCAN+rVV10 in our DFT code (PAW, 480 eV, dipole correction) relaxed up to 6 Å on each side of the interface, and the same atoms of each slab alone, for up to three pairs of endings. The values are those of the pair with the highest work of separation less the cost of its two cuts, which is the potential's less what the bare slabs gain in DFT. Band edges are those of the unstrained bulk crystals in HSE06, plus any spin–orbit shift from r²SCAN in VASP, lined up by the atoms' potentials in each slab's middle, and followed to the interface along any field there.", "check_against_measurements": {"summary": "The valence offsets were compared with published measurements on 103 pairs, whatever face was measured, and the conduction offsets on 40, many of them derived from measured gaps. They were 0.91 and 0.93 eV off (root mean square). Half of the valence offsets were within 0.38 eV, but 19 missed by over 1 eV, and the worst by 3.9 eV. Sorted afterwards, those with a face that is said to be made neutral by a partly filled plane, or with a warning of a field, did no better than predicting no change, and those with a gap of over 6 eV were about 1.2 eV off. The work and the dipole are unchecked. About a fifth of the library was added after this comparison: most of its magnets, ordered alloys and semimetals, every crystal of over 24 atoms, and those with Pr, Nd or a noble gas.", "properties": {"valence offset": {"bar": "missed, with a mean error in a change of 0.92 eV, against a bar of 0.35 and 1.76 for predicting no change", "least_change_taken_as_resolved": "0.95 eV"}, "conduction offset": {"bar": "missed, with a mean error in a change of 0.70 eV, against a bar of 0.35 and 1.42 for predicting no change", "least_change_taken_as_resolved": "0.95 eV"}}}, "known_limit": "Our DFT code often warns that a k-mesh, which is shifted off Γ, lacks the crystal's symmetry. For 107 bulk crystals with that warning, the HSE06 gaps were within 0.1 eV of VASP's. Its effect on the slabs is untested.", "warnings": ["Only those faces of YInO₃ that have small cells were tried, so it may have one of lower energy.", "Nothing tests how far the two crystals would react in time, or whether this interface could be grown. Other faces, endings or oxygen contents can give very different values."], "caution": "Some of these results are doubtful; see the notes after them.", "substrate": {"formula": "ScPtSb", "space_group": "F-43m", "lattice_lengths_A": [6.338, 6.338, 6.338], "face": "(100)", "cells_in_the_ending": 2, "outer_planes_before_relaxing": "Pt, Sc₂Sb₂ at 1.6 Å", "on_the_relaxed_bare_face": "each element's outermost atom lies at a depth of 0.0 Å for Pt, 1.0 Å for Sb and 1.2 Å for Sc", "hse06_gap_eV": 0.78, "r2scan_rvv10_gap_without_spin_orbit_coupling_eV": 0.75, "spin_orbit_coupling_included": true, "bare_ionisation_energy_eV": 3.98, "bare_electron_affinity_eV": 3.21}, "film": {"formula": "YInO3", "space_group": "P6_3cm", "lattice_lengths_A": [6.275, 6.275, 12.263], "face": "(10-10)", "cells_in_the_ending": 1, "outer_planes_before_relaxing": "Y₂In₂O₄, O₂ at 0.3 Å, Y₂In₂O₄ at 1.9 Å, O₂ at 2.1 Å", "on_the_relaxed_bare_face": "each element's outermost atom lies at a depth of 0.0 Å for O, 0.2 Å for In and 0.3 Å for Y", "note": "The lattice lengths are the unstrained crystal's, and the bare levels the strained film's.", "hse06_gap_eV": 3.57, "r2scan_rvv10_gap_without_spin_orbit_coupling_eV": 2.59, "spin_orbit_coupling_included": true, "bare_ionisation_energy_eV": 6.45, "bare_electron_affinity_eV": 2.88}, "fit": "1 cell of YInO₃(10-10) on 4 of ScPtSb(100), with [1-210] along [001], in 80.4 Å² and 204 atoms; the film is strained by +3.4% and +1.0% in the plane and −1.9% along its normal", "values": {"valence_offset_eV": -3.35, "conduction_offset_eV": -0.55, "work_of_separation_J_per_m2": 1.94, "shortest_distance_across_A": 1.91, "interface_dipole_eV": -0.88, "alignment": "staggered (type II), with the lower conduction edge in YInO₃ and the higher valence edge in ScPtSb"}, "standard_errors": {}, "definitions": {"valence_offset_eV": "The film's valence edge less the substrate's.", "conduction_offset_eV": "The film's conduction edge less the substrate's.", "work_of_separation_J_per_m2": "The energy to part the interface into two relaxed slabs, with the film still strained.", "shortest_distance_across_A": "The shortest distance between an atom of the substrate and one of the film.", "interface_dipole_eV": "How far joining raises the film's levels against the substrate's, from where a common vacuum level puts them."}, "search": ["the learned potential PET-MAD, with D3's dispersion, relaxed 40 placings of 3 pairs of endings, and has a work of separation of 1.94 J/m² for this one", "ScPtSb(100) is made neutral by a partly filled outer plane, and ends, before relaxing and in 2 cells of its face, in Pt, Sc₂Sb₂ at 1.6 Å", "YInO₃ ends, before relaxing and in one cell of its face, in Y₂In₂O₄, O₂ at 0.3 Å, Y₂In₂O₄ at 1.9 Å, O₂ at 2.1 Å"], "other_endings": ["in the same DFT with YInO₃ ending in Y₂In₂O₄, O₂ at 0.3 Å, Y₂In₂O₆ at 2.0 Å, which ranks 0.10 J/m² behind: valence offset −3.32 eV, conduction offset −0.52 eV, dipole −0.84 eV and work of separation 1.83 J/m², with a bare ionisation energy of 6.46 eV for YInO₃ and O–Sc nearest across (its joined cell's furthest atom, of Pt, moved 1.66 Å; less sure, for a field in a slab, next to no gap in the joined cell, a rearranged joined cell and the start of a reaction or of mixing)", "in the same DFT with YInO₃ ending in Y₂In₂O₆, Y₂In₂O₄ at 1.8 Å, O₂ at 2.0 Å, which ranks 0.14 J/m² behind: valence offset −3.61 eV, conduction offset −0.81 eV, dipole −1.16 eV and work of separation 1.80 J/m², with a bare ionisation energy of 6.43 eV for YInO₃ and O–Sc nearest across (its joined cell's furthest atom, of Pt, moved 1.67 Å; less sure, for a field in a slab, charge in r²SCAN's own bands, a rearranged joined cell and the start of a reaction or of mixing)"], "bonding": "shortest distance across 1.91 Å (O–Sc, the film's atom first); contacts within 1.17 times their covalent radii and 0.7 Å of both atoms' shortest: O–Sc 6.2 per nm² at 1.91–2.03 Å, In–Pt 3.7 per nm² at 2.65–2.78 Å, In–Sb 1.2 per nm² at 2.97 Å, Y–Sb 2.5 per nm² at 3.10–3.16 Å, Y–Pt 1.2 per nm² at 3.20 Å", "structure": {"cell_A": [[4.482, 4.482, 0.0], [-8.964, 8.964, 0.0], [0.0, 0.0, 56.0]], "symbols": "Pt Sc Sb Sc Sb Pt Pt Sc Sb Sc Sb Pt Pt Sc Sb Sc Sb Pt Pt Sc Sb Sc Sb Pt Pt Sc Sb Sc Sb Pt Pt Sc Sb Sc Sb Pt Pt Sc Sb Sc Sb Pt Pt Sc Sb Sc Sb Pt Pt Sc Sb Sc Sb Pt Pt Sc Sb Sc Sb Pt Pt Sc Sb Sc Sb Pt Pt Sc Sb Sc Sb Pt Pt Sc Sb Sc Sb Pt Pt Sc Sb Sc Sb Pt Y Y In In O O O O O O O O Y Y In In O O O O O O In In Y Y O O O O Y Y In In O O O O O O O O Y Y In In O O O O O O Y Y In In O O O O Y Y In In O O O O O O O O Y Y In In O O O O O O Y Y In In O O O O Y Y In In O O O O O O O O Y Y In In O O O O O O Y Y In In O O O O", "substrate_atoms": 84, "positions_from_the_learned_potential_A": [[-2.24, 4.48, 6.83], [-0.03, 8.97, 8.01], [2.24, 6.55, 7.83], [0.03, 4.48, 8.01], [2.24, 2.42, 7.82], [0.0, 6.72, 9.53], [0.0, 2.24, 9.53], [2.24, 2.25, 11.09], [-0.0, 4.48, 11.11], [-2.24, 2.24, 11.09], [-8.96, 8.96, 11.11], [-2.24, 4.48, 12.68], [2.24, 4.48, 12.68], [-4.48, 4.48, 14.26], [-2.24, 2.24, 14.26], [0.0, 4.48, 14.26], [2.24, 2.24, 14.26], [0.0, 6.72, 15.85], [0.0, 2.24, 15.85], [-2.24, 6.72, 17.43], [0.0, 4.48, 17.43], [-2.24, 2.24, 17.43], [0.0, 0.0, 17.43], [-2.24, 4.48, 19.02], [2.24, 4.48, 19.02], [-4.48, 4.48, 20.6], [-2.24, 2.24, 20.6], [0.0, 4.48, 20.6], [2.24, 2.24, 20.6], [0.0, 6.72, 22.18], [0.0, 2.24, 22.18], [-2.25, 6.74, 23.71], [0.02, 4.48, 23.81], [2.25, 6.69, 23.77], [-4.48, 13.44, 23.8], [-2.28, 4.48, 25.27], [2.26, 4.39, 25.4], [-8.89, 8.92, 27.31], [-2.05, 2.24, 26.79], [-0.03, 5.01, 27.48], [-5.86, 11.08, 26.64], [0.61, 2.52, 26.94], [-6.72, 8.96, 6.83], [4.45, 4.48, 8.01], [-2.24, 11.03, 7.83], [-4.45, 8.96, 8.01], [-2.24, 6.9, 7.82], [-4.48, 11.21, 9.53], [-4.48, 6.72, 9.53], [-2.24, 6.73, 11.09], [-4.48, 8.97, 11.11], [-6.72, 6.72, 11.09], [-4.48, 4.48, 11.11], [-6.72, 8.96, 12.68], [-2.24, 8.96, 12.68], [0.0, 0.0, 14.26], [-6.72, 6.72, 14.26], [-4.48, 8.96, 14.26], [-2.24, 6.72, 14.26], [-4.48, 11.2, 15.85], [-4.48, 6.72, 15.85], [-6.72, 11.2, 17.43], [-4.48, 8.96, 17.43], [-6.72, 6.72, 17.43], [-4.48, 4.48, 17.43], [-6.72, 8.96, 19.02], [-2.24, 8.96, 19.02], [0.0, 0.0, 20.6], [-6.72, 6.72, 20.6], [-4.48, 8.96, 20.6], [-2.24, 6.72, 20.6], [-4.48, 11.2, 22.18], [-4.48, 6.72, 22.18], [2.22, 2.22, 23.73], [-4.49, 8.98, 23.79], [-6.72, 6.74, 23.76], [-0.01, 8.96, 23.74], [-6.76, 8.96, 25.34], [-2.22, 9.0, 25.29], [0.01, 8.77, 27.02], [-6.61, 6.71, 26.84], [-4.46, 9.07, 28.22], [-2.28, 6.74, 26.68], [-4.29, 6.49, 28.48], [0.02, 4.54, 48.9], [-4.43, 9.06, 48.9], [-3.73, 5.76, 48.99], [3.32, 3.85, 48.99], [-2.68, 7.58, 49.16], [1.51, 2.8, 49.17], [-2.22, 4.38, 49.13], [-4.26, 11.3, 49.12], [-5.4, 6.97, 48.99], [2.11, 5.52, 48.99], [-0.22, 6.23, 47.5], [-6.11, 9.3, 47.5], [-2.61, 2.73, 47.42], [-7.09, 7.22, 47.42], [-1.66, 7.86, 47.4], [1.22, 1.77, 47.4], [-4.41, 4.55, 47.35], [0.05, 0.05, 47.35], [-3.16, 9.42, 47.15], [-0.34, 3.28, 47.15], [1.93, 5.53, 45.71], [-5.41, 7.15, 45.71], [3.48, 4.07, 45.57], [-3.96, 5.6, 45.56], [-4.87, 9.49, 45.53], [-0.4, 4.99, 45.53], [2.24, 2.35, 45.62], [-2.23, 6.84, 45.61], [-3.9, 11.59, 45.43], [-2.5, 4.02, 45.43], [-2.29, 2.42, 43.8], [-6.77, 6.9, 43.8], [-1.74, 7.83, 43.8], [1.25, 1.86, 43.8], [-5.03, 5.09, 43.8], [-0.5, 0.65, 43.8], [-0.09, 6.45, 43.8], [-6.31, 9.19, 43.8], [-3.36, 9.22, 43.8], [-0.14, 3.47, 43.8], [-2.5, 4.03, 42.16], [-3.9, 11.61, 42.16], [-0.38, 4.99, 42.02], [-4.86, 9.48, 42.02], [-3.98, 5.59, 42.02], [3.49, 4.1, 42.02], [-2.27, 6.83, 42.02], [2.26, 2.39, 42.03], [-5.42, 7.15, 41.88], [1.92, 5.53, 41.88], [-0.32, 3.29, 40.39], [-3.18, 9.39, 40.39], [-7.1, 7.24, 40.25], [-2.62, 2.75, 40.25], [1.25, 1.86, 40.25], [-1.74, 7.83, 40.24], [0.01, 0.15, 40.25], [-4.51, 4.59, 40.25], [-6.14, 9.37, 40.11], [-0.26, 6.27, 40.11], [-0.05, 4.66, 38.47], [-4.53, 9.14, 38.47], [-3.98, 5.59, 38.47], [3.49, 4.1, 38.47], [-2.78, 7.33, 38.47], [1.74, 2.89, 38.47], [-2.33, 4.21, 38.47], [-4.07, 11.43, 38.47], [-5.6, 6.97, 38.47], [2.1, 5.71, 38.47], [-0.26, 6.27, 36.83], [-6.14, 9.37, 36.83], [-2.62, 2.75, 36.69], [-7.1, 7.24, 36.69], [-1.74, 7.83, 36.69], [1.25, 1.86, 36.69], [-4.51, 4.59, 36.69], [0.01, 0.15, 36.7], [-3.18, 9.39, 36.55], [-0.32, 3.29, 36.55], [1.92, 5.53, 35.06], [-5.42, 7.15, 35.06], [-4.86, 9.48, 34.92], [-0.38, 4.99, 34.92], [3.49, 4.1, 34.92], [-3.98, 5.59, 34.92], [2.26, 2.39, 34.92], [-2.27, 6.83, 34.92], [-3.9, 11.61, 34.78], [-2.5, 4.03, 34.78], [-2.32, 2.37, 33.21], [-6.75, 6.88, 33.25], [-1.67, 7.84, 33.14], [1.23, 1.88, 33.11], [-4.98, 5.14, 33.06], [-0.51, 0.63, 33.09], [-0.07, 6.39, 33.14], [-6.33, 9.22, 33.17], [-3.34, 9.23, 33.13], [-0.18, 3.45, 33.19], [-2.71, 4.0, 31.45], [-3.9, 11.63, 31.57], [-0.45, 4.8, 31.4], [-4.89, 9.55, 31.48], [-4.01, 5.68, 31.14], [3.51, 4.11, 31.24], [-2.11, 6.76, 31.4], [2.28, 2.34, 31.27], [-5.46, 7.28, 31.4], [1.83, 5.39, 31.29], [-0.56, 2.78, 30.29], [-3.18, 9.47, 29.71], [-7.02, 7.27, 29.85], [1.76, 7.03, 29.83], [1.16, 1.94, 29.47], [-1.95, 7.57, 29.48], [-8.81, 8.83, 29.34], [-0.05, 8.41, 29.0], [-6.0, 9.29, 29.44], [-0.1, 5.64, 29.28]], "relaxed_positions_A": [[-2.24, 4.48, 6.83], [-0.03, 8.97, 8.01], [2.24, 6.55, 7.83], [0.03, 4.48, 8.01], [2.24, 2.42, 7.82], [0.0, 6.72, 9.53], [0.0, 2.24, 9.53], [2.24, 2.25, 11.09], [-0.0, 4.48, 11.11], [-2.24, 2.24, 11.09], [-8.96, 8.96, 11.11], [-2.24, 4.48, 12.68], [2.24, 4.48, 12.68], [-4.48, 4.48, 14.26], [-2.24, 2.24, 14.26], [0.0, 4.48, 14.26], [2.24, 2.24, 14.26], [0.0, 6.72, 15.85], [0.0, 2.24, 15.85], [-2.24, 6.72, 17.43], [0.0, 4.48, 17.43], [-2.24, 2.24, 17.43], [0.0, 0.0, 17.43], [-2.24, 4.48, 19.02], [2.24, 4.48, 19.02], [-4.48, 4.48, 20.6], [-2.24, 2.24, 20.6], [0.0, 4.48, 20.6], [2.24, 2.24, 20.6], [0.0, 6.72, 22.18], [0.0, 2.24, 22.18], [-2.25, 6.74, 23.7], [0.01, 4.48, 23.81], [2.24, 6.68, 23.76], [-4.48, 13.44, 23.81], [-2.27, 4.48, 25.25], [2.24, 4.41, 25.36], [-8.85, 8.89, 27.33], [-2.08, 2.25, 26.8], [-0.03, 5.03, 27.49], [-5.94, 11.11, 26.71], [0.56, 2.54, 26.97], [-6.72, 8.96, 6.83], [4.45, 4.48, 8.01], [-2.24, 11.03, 7.83], [-4.45, 8.96, 8.01], [-2.24, 6.9, 7.82], [-4.48, 11.21, 9.53], [-4.48, 6.72, 9.53], [-2.24, 6.73, 11.09], [-4.48, 8.97, 11.11], [-6.72, 6.72, 11.09], [-4.48, 4.48, 11.11], [-6.72, 8.96, 12.68], [-2.24, 8.96, 12.68], [0.0, 0.0, 14.26], [-6.72, 6.72, 14.26], [-4.48, 8.96, 14.26], [-2.24, 6.72, 14.26], [-4.48, 11.2, 15.85], [-4.48, 6.72, 15.85], [-6.72, 11.2, 17.43], [-4.48, 8.96, 17.43], [-6.72, 6.72, 17.43], [-4.48, 4.48, 17.43], [-6.72, 8.96, 19.02], [-2.24, 8.96, 19.02], [0.0, 0.0, 20.6], [-6.72, 6.72, 20.6], [-4.48, 8.96, 20.6], [-2.24, 6.72, 20.6], [-4.48, 11.2, 22.18], [-4.48, 6.72, 22.18], [2.22, 2.22, 23.76], [-4.47, 8.97, 23.81], [-6.72, 6.75, 23.78], [-0.01, 8.96, 23.75], [-6.75, 8.96, 25.36], [-2.2, 9.01, 25.3], [0.02, 8.71, 27.04], [-6.52, 6.7, 26.88], [-4.45, 9.09, 28.22], [-2.28, 6.73, 26.66], [-4.25, 6.48, 28.49], [0.02, 4.56, 48.91], [-4.43, 9.08, 48.91], [-3.73, 5.78, 49.01], [3.32, 3.86, 49.01], [-2.68, 7.59, 49.18], [1.51, 2.82, 49.19], [-2.22, 4.4, 49.15], [-4.26, 11.32, 49.14], [-5.4, 6.98, 49.0], [2.11, 5.53, 49.01], [-0.22, 6.24, 47.52], [-6.11, 9.32, 47.52], [-2.61, 2.74, 47.44], [-7.09, 7.23, 47.44], [-1.66, 7.88, 47.42], [1.22, 1.79, 47.42], [-4.41, 4.57, 47.36], [0.05, 0.06, 47.37], [-3.16, 9.44, 47.16], [-0.34, 3.3, 47.17], [1.93, 5.55, 45.73], [-5.41, 7.17, 45.73], [3.48, 4.09, 45.59], [-3.96, 5.61, 45.58], [-4.87, 9.5, 45.55], [-0.4, 5.01, 45.55], [2.24, 2.36, 45.63], [-2.23, 6.86, 45.63], [-3.9, 11.6, 45.44], [-2.5, 4.03, 45.45], [-2.29, 2.43, 43.82], [-6.77, 6.91, 43.82], [-1.74, 7.85, 43.82], [1.25, 1.87, 43.82], [-5.03, 5.11, 43.82], [-0.5, 0.67, 43.82], [-0.09, 6.46, 43.82], [-6.31, 9.21, 43.82], [-3.36, 9.23, 43.82], [-0.14, 3.48, 43.82], [-2.5, 4.05, 42.18], [-3.9, 11.62, 42.18], [-0.38, 5.01, 42.04], [-4.86, 9.5, 42.04], [-3.98, 5.61, 42.04], [3.49, 4.12, 42.04], [-2.27, 6.85, 42.04], [2.26, 2.41, 42.04], [-5.42, 7.17, 41.9], [1.92, 5.55, 41.9], [-0.32, 3.31, 40.41], [-3.18, 9.41, 40.41], [-7.1, 7.26, 40.26], [-2.62, 2.77, 40.27], [1.25, 1.87, 40.27], [-1.74, 7.85, 40.26], [0.01, 0.17, 40.27], [-4.51, 4.61, 40.26], [-6.14, 9.38, 40.13], [-0.26, 6.29, 40.13], [-0.05, 4.67, 38.49], [-4.53, 9.15, 38.49], [-3.98, 5.61, 38.49], [3.49, 4.11, 38.49], [-2.78, 7.35, 38.49], [1.74, 2.91, 38.49], [-2.33, 4.22, 38.49], [-4.07, 11.45, 38.49], [-5.6, 6.99, 38.49], [2.1, 5.72, 38.49], [-0.26, 6.29, 36.85], [-6.14, 9.38, 36.85], [-2.62, 2.77, 36.71], [-7.1, 7.26, 36.71], [-1.74, 7.85, 36.71], [1.25, 1.87, 36.71], [-4.51, 4.61, 36.71], [0.01, 0.17, 36.71], [-3.18, 9.41, 36.57], [-0.32, 3.3, 36.57], [1.92, 5.55, 35.08], [-5.42, 7.17, 35.08], [-4.86, 9.5, 34.94], [-0.38, 5.01, 34.94], [3.49, 4.11, 34.94], [-3.98, 5.61, 34.93], [2.26, 2.41, 34.94], [-2.27, 6.85, 34.93], [-3.9, 11.62, 34.8], [-2.5, 4.05, 34.8], [-2.31, 2.38, 33.22], [-6.75, 6.89, 33.25], [-1.66, 7.86, 33.15], [1.23, 1.89, 33.12], [-4.98, 5.16, 33.08], [-0.52, 0.65, 33.11], [-0.07, 6.4, 33.18], [-6.33, 9.24, 33.21], [-3.34, 9.24, 33.16], [-0.18, 3.47, 33.23], [-2.7, 4.0, 31.5], [-3.91, 11.64, 31.6], [-0.46, 4.8, 31.42], [-4.9, 9.55, 31.48], [-4.01, 5.7, 31.15], [3.5, 4.11, 31.26], [-2.09, 6.77, 31.41], [2.28, 2.33, 31.28], [-5.48, 7.31, 31.44], [1.82, 5.38, 31.33], [-0.57, 2.76, 30.36], [-3.19, 9.51, 29.74], [-7.02, 7.28, 29.89], [1.74, 7.03, 29.87], [1.15, 1.95, 29.48], [-1.97, 7.59, 29.49], [-8.81, 8.83, 29.37], [-0.06, 8.4, 29.03], [-5.99, 9.27, 29.44], [-0.07, 5.61, 29.31]], "largest_force_eV_per_A": 0.038}, "notes_on_the_results": {"warnings": ["The slab of ScPtSb carries a field, by which its levels are put 0.20 eV higher at the interface than in its middle. The values are less sure for that.", "ScPtSb's bare levels, and so the dipole, are those of its partly filled plane, and may be far from a real surface's. So may the line-up, where the crystals hardly bond.", "The joined cell has next to no gap in r²SCAN, so the offsets depend on how the states there are filled.", "The joined cell has rearranged, moving an atom of Pt in ScPtSb by 1.7 Å, and another search could end elsewhere.", "The crystals have begun to react or mix, and the values include that. These atoms have lost at least half of their shortest bonds to their own crystal, and are bonded to the other: 1 Sc of ScPtSb (from Pt to O) and 1 O of YInO₃ (from In to Sc)."]}, "run_times": ["structure search with the learned potential PET-MAD and D3 (204 atoms): 639 s on 16 vCPUs (AMD EPYC).", "r²SCAN+rVV10 potentials and edges of a bulk crystal in our DFT code, 2 runs (3 to 30 atoms): 5 to 14 s each on 16 vCPUs (AMD EPYC, Intel Xeon).", "HSE06 band edges of a bulk crystal in our DFT code (3 atoms): 10 s on 16 vCPUs (AMD EPYC).", "HSE06 band edges of a bulk crystal in our DFT code (30 atoms): 16 s on 60 vCPUs (AMD EPYC).", "r²SCAN+rVV10 relaxation of a slab in our DFT code, 7 runs (84 to 204 atoms): 123 to 2,814 s each on 16 vCPUs (AMD EPYC).", "r²SCAN+rVV10 single point of a slab in our DFT code, 7 runs (84 to 204 atoms): 59 to 508 s each on 16 vCPUs (AMD EPYC, Intel Xeon)."]}